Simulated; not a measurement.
{"formula": "BaReF8", "space_group": "P4/nmm", "property": "Bader charges", "method": {"name": "r²SCAN, with Bader's analysis of the density", "program": "our DFT code", "known_error": "In our tests on over 100 crystals, our DFT code's and VASP's mean charges of an element differed by 0.01 e in the median, and by about 0.3 e at most, in perchlorates, where our DFT code's match a calculation with all the electrons."}, "notes": ["A Bader charge is not an oxidation state: in a salt it's usually smaller, and in an alloy it also counts how the atoms share the space.", "Our own script averages the atoms' charges, and gives any maximum of the density on a bond between two like atoms of a non-metal or metalloid to those atoms.", "The values leave out spin–orbit coupling.", "The remaining notes are on the crystal's structure and ground state.", "The magnetic orders were compared without spin–orbit coupling, which is strong on Re, and can change which is lowest.", "r²SCAN can choose the wrong magnetic order, or give one to a crystal that really has none."], "caution": "The crystal's structure or ground state is in some doubt; see the notes after the results.", "values": {"mean_charges_e": {"Ba": 1.81, "Re": 3.26, "F": -0.63}, "mean_basin_volumes_Å3": {"Ba": 23.4, "Re": 8.4, "F": 12.2}}, "structure": {"origin_choice": 2, "cell": {"a": 7.249, "c": 4.915}, "sites": [["Ba", "2a", 0.75, 0.25, 0], ["Re", "2c", 0.25, 0.25, 0.397], ["F", "8i", 0.25, 0.0219, 0.5968], ["F", "8j", 0.0911, 0.0911, 0.1796]], "relaxed_in": "r²SCAN", "starting_structure": "a guess, made by putting other elements into another crystal's structure, and relaxing or resizing it with learned potentials"}, "ground_state": {"method": "r²SCAN", "program": "our DFT code", "energy_above_hull_meV_per_atom": 0, "magnetic_order": "antiferromagnetic"}, "notes_on_the_results": {"notes": ["The remaining notes are on the crystal's structure and ground state.", "Without a U, the gap in r²SCAN of a compound with moments on an open d shell can be several times too narrow."]}, "run_times": {"this_property": ["Our DFT code, r²SCAN single point with Bader charges (40 atoms, 72 k-points, spin-polarised): 47 s on 16 vCPUs (Intel Xeon)."]}}